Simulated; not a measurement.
{"formula": "RaCrN3", "space_group": "P2_1/m", "property": "magnetocrystalline anisotropy and orbital moments", "method": {"name": "r²SCAN with spin–orbit coupling, in the projected form, by second variation, summed by tetrahedra", "program": "dft", "known_error": "On 20 ferromagnetic metals in our tests, given their measured structures and orders, it had the measured easy direction for 16 and the anisotropy constant within a factor of two for 10, but another order can reverse its sign. r²SCAN has no unique form for spins that can tilt. On 60 random magnets with small cells, in the DFT code but with smearing, older PAW data and coarser k-meshes, the spin–orbit part in its multicollinear form, which we trust less, differed from the projected form's by a median of 21%, and had the other sign for 6. In the projected form, second variation came within 10% of self-consistent runs for 56 of the 58 of those that had both."}, "notes": ["With so heavy an element, second variation can be a third off a self-consistent result.", "The anisotropy is for 0 K, and includes the dipolar energy. We haven't tested the orbital moments against measurements.", "An element's sites are numbered as they come in the structure.", "The remaining notes are on the crystal's structure and ground state.", "Nearly all the compounds of Ra from which the hull is built are copies of like elements' compounds, so a missing competing phase is likelier than usual.", "r²SCAN can give a metal moments that are too large, or that the real one lacks, and can choose the wrong order."], "caution": "The crystal's structure or ground state is in some doubt; see the notes after the results.", "structure": {"cell": {"a": 4.196, "b": 5.856, "c": 6.597, "beta": 103.24}, "sites": [["Ra", "2e", 0.3882, 0.25, 0.7246], ["Cr", "2e", 0.0797, 0.25, 0.1615], ["N", "2a", 0, 0, 0], ["N", "2e", 0.4902, 0.25, 0.305], ["N", "2e", 0.8056, 0.25, 0.3561]], "relaxed_in": "r²SCAN", "starting_structure": "a guess, made by putting other elements into another crystal's structure, with its cell estimated from like compounds, by learned potentials and a fit to DFT's volumes"}, "values": {"anisotropy_constant_MJ_per_m3": 0.13, "anisotropy_energy_meV_per_magnetic_atom": 0.062, "easy_axis": "[−0.03 0 1]", "hard_axis": "b", "direction_is_clear_of_the_k_point_error": true, "spin_magnetisation_T": 0.15, "orbital_moments_μB": {"spins along [−0.03 0 1]": {"Cr": -0.008}, "spins along [1 0 0.16]": {"Cr": -0.01}}}, "ground_state": {"method": "r²SCAN", "program": "dft", "energy_above_hull_meV_per_atom": 26, "magnetic_order": "ferromagnetic"}, "notes_on_the_results": {"notes": ["Spin–orbit coupling is added to the collinear state by second variation. In r²SCAN the spin moments within atomic spheres are Cr 1.17, N1 −0.19, N2 −0.10, N3 −0.10 μB.", "The easiest direction is [−0.03 0 1]. Spins along [1 0 0.16] cost 0.062 meV per magnetic atom more, and along b, the hardest, 0.154. The barrier between the first two is K = 0.125 MJ/m³, to within about 0.005 from the k-points and how they are summed.", "In meV per magnetic atom, the energy along [1 0 0.16] less that along [−0.03 0 1] is made of +0.060 from spin–orbit coupling in second variation with smearing, +0.002 from removing the smearing and −0.001 from the dipolar fields between the atoms (without a sample's shape). Half the change in each element's spin–orbit energy is Ra +0.023, Cr +0.035, N +0.001. That splits what two elements cause together equally between them, and would add up to the first part if second order were exact.", "Orbital moments are means over a site's atoms, projected on orthogonalised (Löwdin) atomic orbitals, in second variation, and positive where parallel to the atom's spin.", "The anisotropy field 2|K|/M would be 2.13 T and the hardness 2.68, but no field, magnetic hardness or energy product is given as a value where μ₀M is under 0.2 T.", "The dipolar part is summed over the spin density of the run without spin–orbit coupling. It leaves out each atom's field on itself, taking an atom to be all the points that lie nearest to it. With touching spheres as the atoms, it would be +0.002 meV per magnetic atom, in place of −0.001.", "In its projected form, r²SCAN sees the spin density only along the direction that is being tested, so a tilt of the spins away from that direction has no exchange field.", "The finest k-mesh has 2,304 points. The directions' energies are summed on it by tetrahedra, which have no smearing but converge more slowly with the k-mesh. The density, the spin and orbital moments and the elements' shares have a Gaussian smearing of 0.1 eV. The PAW data and the cutoff, of 561 eV, are the defaults of the DFT code.", "The remaining notes are on the crystal's structure and ground state.", "The ground state's bands, in r²SCAN, touch or overlap only slightly, and that functional can close a real gap."]}, "run_times": {"this_property": ["r²SCAN single point (10 atoms, 288 k-points, spin-polarised): 39 s on 4 vCPUs (Intel Xeon).", "NumPy and SciPy, dipolar sum over the spin density: 7 s on 4 vCPUs (Intel Xeon).", "r²SCAN single point with force-theorem magnetic anisotropy, continued from the converged state (10 atoms, 288 k-points, 2,304-point k-mesh for the non-self-consistent bands, spin-polarised): 6.1 min on 4 vCPUs (Intel Xeon).", "Together these used 28 vCPU-minutes."]}}